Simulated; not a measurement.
{"series": "Ordered monolayers: R–PO(OH)₂ → RPO₃* + H₂; bare Ni(111); 3.85 molecules per nm²", "what_changes": "the tail", "about": "These values are gathered from the members' own records, and the series may have further members that aren't given here. A pair of members is compared in the methods that have both. The methods disagree on it if two put it in opposite orders, each by more than any stated margin, and it's otherwise too close to tell if one is within that margin. Signs are counted likewise. A percentage is null where the mean size is within the margin. Agreement between methods doesn't show that they're right.", "quantities": [{"quantity": "the energy of the equation, per molecule, in eV", "methods_and_checks": ["Plane-wave PAW DFT in VASP 6.6.1, at 0 K with no vibrations. rev-vdW-DF2 relaxed the structures, and r²SCAN+rVV10, optB88-vdW and BEEF-vdW are single points on those. These calculations missed our marks against measured monolayers, as their changes of work function are off by 69 to 87%, mostly too negative, and their energies are unchecked. A second, harder search of 55 random layers found a packing over 0.1 eV lower for 3 of them, by up to 0.3 eV (16%). It moved their changes of work function, which depend strongly on the packing, by about 0.14 eV (12%) on average, and by up to 1.6 eV."], "members": [{"member": "R = phenyl", "rev-vdW-DF2": -1.17, "r²SCAN+rVV10": -1.75, "optB88-vdW": -1.42, "BEEF-vdW": -0.7}, {"member": "R = octyl", "note": "This layer is overcrowded: in rev-vdW-DF2 that of 3.21 per nm², at -1.34 eV a molecule, is lower even per area.", "rev-vdW-DF2": -0.97, "r²SCAN+rVV10": -1.49, "optB88-vdW": -1.36, "BEEF-vdW": -0.41}, {"member": "R = dodecyl", "note": "This layer is overcrowded: in rev-vdW-DF2 that of 3.21 per nm², at -1.66 eV a molecule, is lower even per area.", "rev-vdW-DF2": -1.3, "r²SCAN+rVV10": -1.8, "optB88-vdW": -1.83, "BEEF-vdW": -0.74}, {"member": "R = octadecyl", "note": "This layer is overcrowded: in rev-vdW-DF2 that of 3.21 per nm², at -2.18 eV a molecule, is lower even per area.", "rev-vdW-DF2": -1.81, "r²SCAN+rVV10": -2.3, "optB88-vdW": -2.55, "BEEF-vdW": -1.15}], "agreement": {"margin": 0.1, "all methods": {"on_each_member's_sign": {"agree": 4, "disagree": 0}, "on_each_pair's_order": {"agree": 4, "disagree": 0, "too_close_to_tell": 2}}, "r²SCAN+rVV10 against rev-vdW-DF2": {"on_each_member's_sign": {"agree": 4, "disagree": 0}, "on_each_pair's_order": {"agree": 5, "disagree": 0, "too_close_to_tell": 1}, "mean_difference": -0.522, "mean_absolute_difference_as_percent_of_the_mean_size": 39.8, "mean_absolute_difference_in_changes_between_members_as_percent_of_their_mean_size": 10.9}, "optB88-vdW against rev-vdW-DF2": {"on_each_member's_sign": {"agree": 4, "disagree": 0}, "on_each_pair's_order": {"agree": 5, "disagree": 0, "too_close_to_tell": 1}, "mean_difference": -0.477, "mean_absolute_difference_as_percent_of_the_mean_size": 36.4, "mean_absolute_difference_in_changes_between_members_as_percent_of_their_mean_size": 60.8}, "BEEF-vdW against rev-vdW-DF2": {"on_each_member's_sign": {"agree": 4, "disagree": 0}, "on_each_pair's_order": {"agree": 5, "disagree": 0, "too_close_to_tell": 1}, "mean_difference": 0.562, "mean_absolute_difference_as_percent_of_the_mean_size": 42.9, "mean_absolute_difference_in_changes_between_members_as_percent_of_their_mean_size": 21.5}}}, {"quantity": "the change of work function, in eV", "methods_and_checks": ["Plane-wave PAW DFT in VASP 6.6.1, at 0 K with no vibrations. rev-vdW-DF2 relaxed the structures, and r²SCAN+rVV10, optB88-vdW and BEEF-vdW are single points on those. These calculations missed our marks against measured monolayers, as their changes of work function are off by 69 to 87%, mostly too negative, and their energies are unchecked. A second, harder search of 55 random layers found a packing over 0.1 eV lower for 3 of them, by up to 0.3 eV (16%). It moved their changes of work function, which depend strongly on the packing, by about 0.14 eV (12%) on average, and by up to 1.6 eV."], "members": [{"member": "R = phenyl", "rev-vdW-DF2": -1.31, "r²SCAN+rVV10": -1.07, "optB88-vdW": -1.24, "BEEF-vdW": -1.06}, {"member": "R = octyl", "note": "This layer is overcrowded: in rev-vdW-DF2 that of 3.21 per nm², at -1.34 eV a molecule, is lower even per area.", "rev-vdW-DF2": -0.72, "r²SCAN+rVV10": -0.39, "optB88-vdW": -0.64, "BEEF-vdW": -0.46}, {"member": "R = dodecyl", "note": "This layer is overcrowded: in rev-vdW-DF2 that of 3.21 per nm², at -1.66 eV a molecule, is lower even per area.", "rev-vdW-DF2": -0.72, "r²SCAN+rVV10": -0.34, "optB88-vdW": -0.64, "BEEF-vdW": -0.46}, {"member": "R = octadecyl", "note": "This layer is overcrowded: in rev-vdW-DF2 that of 3.21 per nm², at -2.18 eV a molecule, is lower even per area.", "rev-vdW-DF2": -0.72, "r²SCAN+rVV10": -0.33, "optB88-vdW": -0.65, "BEEF-vdW": -0.45}], "agreement": {"margin": 0.3, "all methods": {"on_each_member's_sign": {"agree": 4, "disagree": 0}, "on_each_pair's_order": {"agree": 3, "disagree": 0, "too_close_to_tell": 3}}, "r²SCAN+rVV10 against rev-vdW-DF2": {"on_each_member's_sign": {"agree": 4, "disagree": 0}, "on_each_pair's_order": {"agree": 3, "disagree": 0, "too_close_to_tell": 3}, "mean_difference": 0.335, "mean_absolute_difference_as_percent_of_the_mean_size": 38.6, "mean_absolute_difference_in_changes_between_members_as_percent_of_their_mean_size": null}, "optB88-vdW against rev-vdW-DF2": {"on_each_member's_sign": {"agree": 4, "disagree": 0}, "on_each_pair's_order": {"agree": 3, "disagree": 0, "too_close_to_tell": 3}, "mean_difference": 0.075, "mean_absolute_difference_as_percent_of_the_mean_size": 8.6, "mean_absolute_difference_in_changes_between_members_as_percent_of_their_mean_size": null}, "BEEF-vdW against rev-vdW-DF2": {"on_each_member's_sign": {"agree": 4, "disagree": 0}, "on_each_pair's_order": {"agree": 3, "disagree": 0, "too_close_to_tell": 3}, "mean_difference": 0.26, "mean_absolute_difference_as_percent_of_the_mean_size": 30.0, "mean_absolute_difference_in_changes_between_members_as_percent_of_their_mean_size": null}}}]}